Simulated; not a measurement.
{"formula": "Sc3NiPt2In3", "space_group": "P-62m", "property": "orbital make-up of the electronic states", "method": {"name": "r²SCAN, with Löwdin's projections of the states", "program": "our DFT code", "known_error": "In our tests on 61 crystals, our DFT code and VASP agreed within 0.05 eV on a centre and 1 point on a share nine times in ten, but another choice of orbitals often changes a share by 10 to 60% of itself, and typically moves a centre by 0.1 eV, or by 0.3 for an early metal's d and 0.7 for a metal's p."}, "notes": ["Our DFT code projects the states on free atoms' orbitals, made orthogonal by Löwdin's method, and our own script averages over energy, so counts and shares are approximate.", "A shell's centre is the mean energy of the middle 80% of its filled states, over all its element's atoms, and its marks are the means around their 10% and 90% points. Its count includes its share of the bonds, so a formally empty shell has one too.", "Energies are from the Fermi level, and states are counted down to −12 eV, or −17 for Sc 3d, In 5s and In 5p. A shell may have gaps between its marks, so its centre is a mean and needn't be a level. Weight in a distant band can pull a mark far out, and the centre too.", "Densities of states are of both spins, and are converged to about 5%, except beside narrow peaks and in dips. Those at the Fermi level are averaged over about 0.1 eV, so beside a steep edge they take in its tail.", "The rest of the states lies in shells that aren't named, such as most elements' outer s, or in no orbital, as between the atoms. Most metals' empty p shells aren't projected on, so their neighbours' counts and shares take in part of that weight.", "The d shell of Sc is wide enough to take in part of the neighbours' states, so its weight in the filled states and at the Fermi level can be too high.", "These states are calculated without spin–orbit coupling, which would split In 5p and Pt 5d."], "structure": {"cell": {"a": 7.531, "c": 3.413}, "sites": [["Sc", "3f", 0.4042, 0, 0], ["Ni", "1a", 0, 0, 0], ["Pt", "2d", "1/3", "2/3", 0.5], ["In", "3g", 0.7416, 0, 0.5]], "relaxed_in": "r²SCAN", "starting_structure": "a guess, made by putting other elements into another crystal's structure, and relaxing or resizing it with learned potentials"}, "values": {"filled_shells": {"Sc 3d": {"electrons_per_atom": 1.8, "centre_eV": -2.19, "lower_mark_eV": -5.2, "upper_mark_eV": -0.2}, "Ni 3d": {"electrons_per_atom": 8.9, "centre_eV": -1.66, "lower_mark_eV": -2.6, "upper_mark_eV": -0.8}, "Pt 5d": {"electrons_per_atom": 9.0, "centre_eV": -3.51, "lower_mark_eV": -4.5, "upper_mark_eV": -2.3}, "In 5s": {"electrons_per_atom": 1.2, "centre_eV": -5.99, "lower_mark_eV": -8.3, "upper_mark_eV": -2.1}, "In 5p": {"electrons_per_atom": 2.5, "centre_eV": -2.84, "lower_mark_eV": -6.4, "upper_mark_eV": -0.4}}, "states_at_the_fermi_level_per_eV_per_atom": 0.74, "mean_states_per_eV_per_atom_in_ranges_from_the_fermi_level": {"−1.5 to 0 eV": 0.71, "−0.3 to 0 eV": 0.67, "0 to 0.3 eV": 0.5, "0 to 1.5 eV": 0.46}, "shares_at_the_fermi_level_percent": {"Sc 3d": 44, "In 5p": 29, "Ni 3d": 9, "Pt 5d": 5, "In 5s": 1, "the rest": 11}, "states_at_the_fermi_level_per_eV_per_atom_of_its_element": {"Sc 3d": 0.98, "Ni 3d": 0.61, "Pt 5d": 0.17, "In 5s": 0.025, "In 5p": 0.65}}, "ground_state": {"method": "r²SCAN", "program": "our DFT code", "energy_above_hull_meV_per_atom": 0, "magnetic_order": "none"}, "notes_on_the_results": {"notes": ["Within 1.5 eV of the Fermi level the density of states, per eV and atom and averaged over about 0.1 eV, is highest (1.97) at the lower end of that range. Within 1.5 eV of the Fermi level it is lowest (0.20) at +0.70 eV."]}, "run_times": {"this_property": ["Our DFT code, r²SCAN single point with density of states (9 atoms, 360 k-points, 1,900-point k-mesh for the density of states): 30 s on 16 vCPUs (AMD EPYC)."]}}